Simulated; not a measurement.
{"material": "Pmc2₁ AlGaN₂(010) [wurtzite (10-10)] on I4/mmm Ba₄As₂O(001)", "family": "junctions of semiconductors and insulators", "design": {"substrate": "Ba4As2O", "film": "AlGaN2", "fit": 1}, "method": "One abrupt interface between two stoichiometric slabs in vacuum, at 0 K, with the film strained to the substrate. Indices are on the axes of each space group's standard setting. Each crystal was relaxed beforehand in r²SCAN+rVV10 in VASP. The learned potential PET-MAD ranked its faces and endings, and with D3 chose the arrangement, and but for magnetic metals and some other magnets set the film's thinning and inner displacements and each slab's far face, which DFT holds as they are. r²SCAN+rVV10 in our DFT code (PAW, 480 eV, dipole correction) relaxed up to 6 Å on each side of the interface, and the same atoms of each slab alone, for up to three pairs of endings. The values are those of the pair with the highest work of separation less the cost of its two cuts, which is the potential's less what the bare slabs gain in DFT. Band edges are those of the unstrained bulk crystals in HSE06, plus any spin–orbit shift from r²SCAN in VASP, lined up by the atoms' potentials in each slab's middle, and followed to the interface along any field there.", "check_against_measurements": {"summary": "The valence offsets were compared with published measurements on 103 pairs, whatever face was measured, and the conduction offsets on 40, many of them derived from measured gaps. They were 0.91 and 0.93 eV off (root mean square). Half of the valence offsets were within 0.38 eV, but 19 missed by over 1 eV, and the worst by 3.9 eV. Sorted afterwards, those with a face that is said to be made neutral by a partly filled plane, or with a warning of a field, did no better than predicting no change, and those with a gap of over 6 eV were about 1.2 eV off. The work and the dipole are unchecked. About a fifth of the library was added after this comparison: most of its magnets, ordered alloys and semimetals, every crystal of over 24 atoms, and those with Pr, Nd or a noble gas.", "properties": {"valence offset": {"bar": "missed, with a mean error in a change of 0.92 eV, against a bar of 0.35 and 1.76 for predicting no change", "least_change_taken_as_resolved": "0.95 eV"}, "conduction offset": {"bar": "missed, with a mean error in a change of 0.70 eV, against a bar of 0.35 and 1.42 for predicting no change", "least_change_taken_as_resolved": "0.95 eV"}}}, "known_limit": "Our DFT code often warns that a k-mesh, which is shifted off Γ, lacks the crystal's symmetry. For 107 bulk crystals with that warning, the HSE06 gaps were within 0.1 eV of VASP's. Its effect on the slabs is untested.", "warnings": ["Under this face, AlGaN₂'s ordered cell has planes with unlike shares of Ga and Al, where a random alloy's are alike. So its bare levels and the values belong to this ordering and ending, and needn't be the alloy's.", "AlGaN₂ is a small ordered cell, which stands for a crystal whose mixed atoms are usually disordered. Its gap and band edges may differ from a random one's by a few tenths of an eV.", "Nothing tests how far the two crystals would react in time, or whether this interface could be grown. Other faces, endings or oxygen contents can give very different values."], "substrate": {"formula": "Ba4As2O", "space_group": "I4/mmm", "lattice_lengths_A": [5.136, 5.136, 17.242], "face": "(001)", "cells_in_the_ending": 1, "outer_planes_before_relaxing": "Ba, As at 0.7 Å", "on_the_relaxed_bare_face": "each element's outermost atom lies at a depth of 0.0 Å for Ba, 0.7 Å for As and 2.5 Å for O", "hse06_gap_eV": 1.13, "r2scan_rvv10_gap_without_spin_orbit_coupling_eV": 0.94, "spin_orbit_coupling_included": true, "bare_ionisation_energy_eV": 3.28, "bare_electron_affinity_eV": 2.14}, "film": {"formula": "AlGaN2", "space_group": "Pmc2_1", "lattice_lengths_A": [3.141, 5.435, 5.088], "face": "(010)", "cells_in_the_ending": 1, "outer_planes_before_relaxing": "GaN, AlN at 0.9 Å, AlN at 2.7 Å", "on_the_relaxed_bare_face": "each element's outermost atom lies at a depth of 0.0 Å for N, 0.2 Å for Ga and 0.8 Å for Al", "note": "The lattice lengths are the unstrained crystal's, and the bare levels the strained film's.", "hse06_gap_eV": 4.39, "r2scan_rvv10_gap_without_spin_orbit_coupling_eV": 3.55, "spin_orbit_coupling_included": true, "bare_ionisation_energy_eV": 6.86, "bare_electron_affinity_eV": 2.47}, "fit": "5 cells of AlGaN₂(010) on 3 of Ba₄As₂O(001), with [001] along [010], in 79.1 Å² and 223 atoms; the film is strained by +0.9% and −1.9% in the plane and +0.5% along its normal", "values": {"valence_offset_eV": -1.61, "conduction_offset_eV": 1.64, "work_of_separation_J_per_m2": 1.65, "shortest_distance_across_A": 2.48, "interface_dipole_eV": 1.97, "alignment": "straddling (type I), with the lower conduction edge in Ba₄As₂O and the higher valence edge in Ba₄As₂O"}, "standard_errors": {}, "definitions": {"valence_offset_eV": "The film's valence edge less the substrate's.", "conduction_offset_eV": "The film's conduction edge less the substrate's.", "work_of_separation_J_per_m2": "The energy to part the interface into two relaxed slabs, with the film still strained.", "shortest_distance_across_A": "The shortest distance between an atom of the substrate and one of the film.", "interface_dipole_eV": "How far joining raises the film's levels against the substrate's, from where a common vacuum level puts them."}, "search": ["the learned potential PET-MAD, with D3's dispersion, relaxed 32 placings, and has a work of separation of 1.70 J/m² for this one", "Ba₄As₂O ends, before relaxing and in one cell of its face, in Ba, As at 0.7 Å", "AlGaN₂ ends, before relaxing and in one cell of its face, in GaN, AlN at 0.9 Å, AlN at 2.7 Å", "AlGaN₂'s indices are on its ordered cell's axes, and its (010) is the (10-10) face of its parent wurtzite"], "other_endings": [], "bonding": "shortest distance across 2.48 Å (N–Ba, the film's atom first); contacts within 1.17 times their covalent radii and 0.7 Å of both atoms' shortest: N–Ba 6.3 per nm² at 2.48–2.97 Å, Ga–As 3.8 per nm² at 2.61–2.74 Å, Al–Ba 2.5 per nm² at 3.03–3.13 Å", "structure": {"cell_A": [[5.136, 0.0, 0.0], [0.0, 15.408, 0.0], [0.0, 0.0, 60.48]], "symbols": "Ba As Ba Ba O As Ba Ba As Ba Ba O As Ba Ba As Ba Ba O As Ba Ba As Ba Ba O As Ba Ba As Ba Ba O As Ba Ba As Ba Ba O As Ba Ba As Ba Ba O As Ba Ba As Ba Ba O As Ba Ba As Ba Ba O As Ba Ga N Al N N Al N Ga Ga N Al N N Al N Ga Ga N Al N N Al N Ga Ga N Al N N Al N Ga Ga N Al N N Al N Ga Ga N Al N N Al N Ga Ga N Al N N Al N Ga Ga N Al N N Al N Ga Ga N Al N N Al N Ga Ga N Al N N Al N Ga Ga N Al N N Al N Ga Ga N Al N N Al N Ga Ga N Al N N Al N Ga Ga N Al N N Al N Ga Ga N Al N N Al N Ga Ga N Al N N Al N Ga Ga N Al N N Al N Ga Ga N Al N N Al N Ga Ga N Al N N Al N Ga Ga N Al N N Al N Ga", "substrate_atoms": 63, "positions_from_the_learned_potential_A": [[0.0, 0.01, 7.58], [2.56, 2.57, 8.31], [2.57, 0.0, 10.55], [5.13, 2.57, 10.56], [0.0, 0.0, 10.14], [2.57, 2.57, 13.05], [0.0, 0.0, 13.72], [2.57, 2.57, 16.31], [0.0, 0.0, 16.98], [0.0, 2.57, 19.33], [2.57, 0.0, 19.33], [2.57, 2.57, 19.33], [0.0, 0.0, 21.67], [2.57, 2.57, 22.35], [0.0, 0.0, 24.93], [2.57, 2.57, 25.61], [2.58, 15.33, 27.94], [5.13, 2.58, 27.75], [0.01, 0.0, 27.67], [2.6, 2.58, 30.19], [0.11, 0.38, 30.79], [0.0, 5.15, 7.58], [2.56, 7.7, 8.31], [2.57, 5.14, 10.55], [5.13, 7.71, 10.56], [0.0, 5.14, 10.14], [2.57, 7.7, 13.05], [0.0, 5.14, 13.72], [2.57, 7.7, 16.31], [0.0, 5.14, 16.98], [0.0, 7.7, 19.33], [2.57, 5.14, 19.33], [2.57, 7.7, 19.33], [0.0, 5.14, 21.67], [2.57, 7.7, 22.35], [0.0, 5.14, 24.93], [2.57, 7.7, 25.61], [2.57, 5.23, 27.95], [5.12, 7.71, 28.07], [0.0, 5.15, 27.67], [2.51, 7.61, 30.47], [0.1, 4.76, 30.85], [0.0, 10.29, 7.58], [2.56, 12.84, 8.31], [2.57, 10.27, 10.55], [5.13, 12.85, 10.56], [0.0, 10.28, 10.14], [2.57, 12.84, 13.05], [0.0, 10.27, 13.72], [2.57, 12.84, 16.31], [0.0, 10.27, 16.98], [0.0, 12.84, 19.33], [2.57, 10.27, 19.33], [2.57, 12.84, 19.33], [0.0, 10.27, 21.67], [2.57, 12.84, 22.35], [0.0, 10.27, 24.93], [2.57, 12.84, 25.61], [2.57, 10.25, 27.91], [5.13, 12.83, 27.98], [5.13, 10.26, 27.67], [2.55, 12.86, 30.33], [0.09, 10.4, 30.94], [0.38, 15.08, 52.68], [2.17, 15.08, 52.9], [2.76, 1.21, 52.12], [4.65, 1.21, 52.01], [2.1, 1.21, 50.29], [0.21, 1.21, 50.19], [4.72, 15.08, 49.35], [2.75, 15.08, 49.34], [0.2, 15.08, 47.5], [2.16, 15.08, 47.48], [2.77, 1.21, 46.59], [4.66, 1.21, 46.54], [2.1, 1.21, 44.83], [0.2, 1.21, 44.78], [4.73, 15.08, 43.89], [2.77, 15.08, 43.87], [0.2, 15.08, 42.04], [2.16, 15.08, 42.01], [2.77, 1.21, 41.12], [4.66, 1.21, 41.08], [2.1, 1.21, 39.36], [0.2, 1.21, 39.32], [4.73, 15.08, 38.43], [2.77, 15.08, 38.4], [0.2, 15.07, 36.58], [2.17, 15.08, 36.54], [2.78, 1.24, 35.68], [4.67, 1.22, 35.65], [2.1, 1.24, 33.85], [0.19, 1.27, 33.9], [4.73, 15.09, 33.1], [2.89, 15.04, 33.26], [0.38, 2.75, 52.68], [2.17, 2.75, 52.9], [2.76, 4.29, 52.12], [4.65, 4.29, 52.01], [2.1, 4.29, 50.29], [0.21, 4.29, 50.19], [4.72, 2.75, 49.35], [2.75, 2.75, 49.34], [0.2, 2.75, 47.5], [2.16, 2.76, 47.48], [2.77, 4.29, 46.59], [4.66, 4.29, 46.54], [2.1, 4.29, 44.83], [0.2, 4.29, 44.78], [4.73, 2.75, 43.89], [2.77, 2.75, 43.87], [0.2, 2.75, 42.04], [2.16, 2.76, 42.01], [2.77, 4.29, 41.12], [4.66, 4.29, 41.08], [2.1, 4.29, 39.36], [0.2, 4.29, 39.32], [4.73, 2.75, 38.43], [2.77, 2.75, 38.4], [0.2, 2.76, 36.61], [2.16, 2.76, 36.54], [2.78, 4.29, 35.64], [4.67, 4.29, 35.65], [2.11, 4.29, 33.79], [0.19, 4.26, 33.91], [4.77, 2.76, 32.95], [2.86, 2.75, 32.81], [0.38, 5.83, 52.68], [2.17, 5.83, 52.9], [2.76, 7.37, 52.12], [4.65, 7.37, 52.01], [2.1, 7.37, 50.29], [0.21, 7.37, 50.19], [4.72, 5.83, 49.35], [2.75, 5.83, 49.34], [0.2, 5.83, 47.5], [2.16, 5.84, 47.48], [2.77, 7.38, 46.59], [4.66, 7.37, 46.54], [2.1, 7.37, 44.83], [0.2, 7.38, 44.78], [4.73, 5.84, 43.89], [2.77, 5.83, 43.87], [0.2, 5.83, 42.04], [2.16, 5.84, 42.01], [2.77, 7.38, 41.12], [4.66, 7.37, 41.08], [2.1, 7.37, 39.36], [0.2, 7.38, 39.32], [4.73, 5.84, 38.43], [2.77, 5.83, 38.4], [0.2, 5.84, 36.58], [2.17, 5.82, 36.54], [2.78, 7.38, 35.7], [4.67, 7.38, 35.64], [2.08, 7.39, 33.94], [0.19, 7.4, 33.83], [4.72, 5.82, 33.06], [2.86, 5.92, 33.07], [0.38, 8.91, 52.68], [2.17, 8.91, 52.9], [2.76, 10.46, 52.12], [4.65, 10.45, 52.01], [2.1, 10.46, 50.29], [0.21, 10.46, 50.19], [4.72, 8.91, 49.35], [2.75, 8.92, 49.34], [0.2, 8.91, 47.5], [2.16, 8.92, 47.48], [2.77, 10.46, 46.59], [4.66, 10.45, 46.54], [2.1, 10.45, 44.83], [0.2, 10.46, 44.78], [4.73, 8.92, 43.89], [2.77, 8.91, 43.87], [0.2, 8.91, 42.04], [2.16, 8.92, 42.01], [2.77, 10.46, 41.12], [4.66, 10.45, 41.08], [2.1, 10.45, 39.36], [0.2, 10.46, 39.32], [4.73, 8.92, 38.43], [2.77, 8.91, 38.4], [0.2, 8.9, 36.6], [2.16, 8.93, 36.55], [2.77, 10.45, 35.63], [4.66, 10.45, 35.69], [2.1, 10.45, 33.78], [0.18, 10.45, 33.95], [4.73, 8.95, 33.04], [2.84, 8.84, 32.93], [0.38, 12.0, 52.68], [2.17, 12.0, 52.9], [2.76, 13.54, 52.12], [4.65, 13.54, 52.01], [2.1, 13.54, 50.29], [0.21, 13.54, 50.19], [4.72, 12.0, 49.35], [2.75, 12.0, 49.34], [0.2, 12.0, 47.5], [2.16, 12.0, 47.48], [2.77, 13.54, 46.59], [4.66, 13.53, 46.54], [2.1, 13.53, 44.83], [0.2, 13.54, 44.78], [4.73, 12.0, 43.89], [2.77, 12.0, 43.87], [0.2, 12.0, 42.04], [2.16, 12.0, 42.01], [2.77, 13.54, 41.12], [4.66, 13.53, 41.08], [2.1, 13.53, 39.36], [0.2, 13.54, 39.32], [4.73, 12.0, 38.43], [2.77, 12.0, 38.4], [0.2, 12.0, 36.6], [2.16, 11.97, 36.55], [2.78, 13.51, 35.7], [4.67, 13.53, 35.64], [2.09, 13.5, 33.93], [0.19, 13.48, 33.84], [4.74, 11.95, 33.03], [2.84, 12.04, 32.86]], "relaxed_positions_A": [[0.0, 0.01, 7.58], [2.56, 2.57, 8.31], [2.57, 0.0, 10.55], [5.13, 2.57, 10.56], [0.0, 0.0, 10.14], [2.57, 2.57, 13.05], [0.0, 0.0, 13.72], [2.57, 2.57, 16.31], [0.0, 0.0, 16.98], [0.0, 2.57, 19.33], [2.57, 0.0, 19.33], [2.57, 2.57, 19.33], [0.0, 0.0, 21.67], [2.57, 2.57, 22.35], [0.0, 0.0, 24.93], [2.57, 2.57, 25.61], [2.58, 15.34, 27.94], [5.13, 2.58, 27.72], [0.01, 0.0, 27.67], [2.61, 2.58, 30.2], [0.13, 0.35, 30.76], [0.0, 5.15, 7.58], [2.56, 7.7, 8.31], [2.57, 5.14, 10.55], [5.13, 7.71, 10.56], [0.0, 5.14, 10.14], [2.57, 7.7, 13.05], [0.0, 5.14, 13.72], [2.57, 7.7, 16.31], [0.0, 5.14, 16.98], [0.0, 7.7, 19.33], [2.57, 5.14, 19.33], [2.57, 7.7, 19.33], [0.0, 5.14, 21.67], [2.57, 7.7, 22.35], [0.0, 5.14, 24.93], [2.57, 7.7, 25.61], [2.57, 5.22, 27.94], [5.12, 7.72, 28.03], [0.01, 5.15, 27.68], [2.51, 7.68, 30.45], [0.1, 4.79, 30.82], [0.0, 10.29, 7.58], [2.56, 12.84, 8.31], [2.57, 10.27, 10.55], [5.13, 12.85, 10.56], [0.0, 10.28, 10.14], [2.57, 12.84, 13.05], [0.0, 10.27, 13.72], [2.57, 12.84, 16.31], [0.0, 10.27, 16.98], [0.0, 12.84, 19.33], [2.57, 10.27, 19.33], [2.57, 12.84, 19.33], [0.0, 10.27, 21.67], [2.57, 12.84, 22.35], [0.0, 10.27, 24.93], [2.57, 12.84, 25.61], [2.57, 10.26, 27.89], [5.12, 12.83, 27.95], [5.14, 10.27, 27.66], [2.53, 12.85, 30.34], [0.07, 10.39, 30.9], [0.38, 15.07, 52.68], [2.17, 15.08, 52.9], [2.76, 1.21, 52.12], [4.66, 1.21, 52.0], [2.1, 1.21, 50.28], [0.22, 1.21, 50.19], [4.73, 15.07, 49.35], [2.76, 15.08, 49.33], [0.2, 15.07, 47.5], [2.17, 15.08, 47.47], [2.77, 1.21, 46.58], [4.67, 1.2, 46.54], [2.1, 1.2, 44.82], [0.21, 1.21, 44.78], [4.74, 15.08, 43.89], [2.77, 15.07, 43.86], [0.2, 15.07, 42.04], [2.17, 15.08, 42.01], [2.77, 1.21, 41.12], [4.67, 1.2, 41.08], [2.1, 1.2, 39.36], [0.21, 1.21, 39.32], [4.74, 15.08, 38.43], [2.77, 15.07, 38.4], [0.2, 15.07, 36.57], [2.17, 15.08, 36.54], [2.78, 1.23, 35.67], [4.67, 1.22, 35.65], [2.1, 1.24, 33.85], [0.19, 1.27, 33.89], [4.72, 15.08, 33.08], [2.88, 15.04, 33.25], [0.38, 2.75, 52.68], [2.17, 2.75, 52.9], [2.76, 4.29, 52.12], [4.66, 4.29, 52.0], [2.1, 4.29, 50.28], [0.22, 4.29, 50.19], [4.73, 2.75, 49.35], [2.76, 2.75, 49.33], [0.2, 2.75, 47.5], [2.17, 2.75, 47.47], [2.77, 4.29, 46.58], [4.67, 4.28, 46.54], [2.1, 4.28, 44.82], [0.21, 4.29, 44.78], [4.74, 2.75, 43.89], [2.77, 2.75, 43.86], [0.2, 2.75, 42.04], [2.17, 2.75, 42.01], [2.77, 4.29, 41.12], [4.67, 4.28, 41.08], [2.1, 4.28, 39.36], [0.21, 4.29, 39.32], [4.74, 2.75, 38.43], [2.77, 2.75, 38.4], [0.2, 2.75, 36.6], [2.16, 2.76, 36.54], [2.78, 4.29, 35.64], [4.67, 4.28, 35.65], [2.1, 4.28, 33.8], [0.19, 4.25, 33.9], [4.77, 2.76, 32.94], [2.86, 2.74, 32.8], [0.38, 5.83, 52.68], [2.17, 5.83, 52.9], [2.76, 7.37, 52.12], [4.66, 7.37, 52.0], [2.1, 7.37, 50.28], [0.22, 7.37, 50.19], [4.73, 5.83, 49.35], [2.76, 5.83, 49.33], [0.2, 5.83, 47.5], [2.17, 5.83, 47.47], [2.77, 7.37, 46.58], [4.67, 7.37, 46.54], [2.1, 7.37, 44.82], [0.21, 7.37, 44.78], [4.74, 5.83, 43.89], [2.77, 5.83, 43.86], [0.2, 5.83, 42.04], [2.17, 5.83, 42.01], [2.77, 7.37, 41.12], [4.67, 7.37, 41.08], [2.1, 7.37, 39.36], [0.21, 7.37, 39.32], [4.74, 5.83, 38.43], [2.77, 5.83, 38.4], [0.2, 5.84, 36.58], [2.17, 5.82, 36.54], [2.78, 7.38, 35.7], [4.67, 7.37, 35.63], [2.08, 7.39, 33.95], [0.19, 7.4, 33.82], [4.73, 5.81, 33.06], [2.86, 5.9, 33.1], [0.38, 8.91, 52.68], [2.17, 8.91, 52.9], [2.76, 10.45, 52.12], [4.66, 10.45, 52.0], [2.1, 10.45, 50.28], [0.22, 10.45, 50.19], [4.73, 8.91, 49.35], [2.76, 8.91, 49.33], [0.2, 8.91, 47.5], [2.17, 8.92, 47.47], [2.77, 10.45, 46.58], [4.67, 10.45, 46.54], [2.1, 10.45, 44.82], [0.21, 10.45, 44.78], [4.74, 8.91, 43.89], [2.77, 8.91, 43.86], [0.2, 8.91, 42.04], [2.17, 8.92, 42.01], [2.77, 10.45, 41.12], [4.67, 10.45, 41.08], [2.1, 10.45, 39.36], [0.21, 10.45, 39.32], [4.74, 8.91, 38.43], [2.77, 8.91, 38.4], [0.2, 8.9, 36.59], [2.16, 8.93, 36.55], [2.77, 10.45, 35.61], [4.66, 10.45, 35.68], [2.09, 10.45, 33.77], [0.17, 10.45, 33.93], [4.72, 8.95, 33.03], [2.83, 8.84, 32.91], [0.38, 11.99, 52.68], [2.17, 11.99, 52.9], [2.76, 13.54, 52.12], [4.66, 13.53, 52.0], [2.1, 13.53, 50.28], [0.22, 13.53, 50.19], [4.73, 11.99, 49.35], [2.76, 11.99, 49.33], [0.2, 11.99, 47.5], [2.17, 12.0, 47.47], [2.77, 13.54, 46.58], [4.67, 13.53, 46.54], [2.1, 13.53, 44.82], [0.21, 13.54, 44.78], [4.74, 12.0, 43.89], [2.77, 11.99, 43.86], [0.2, 11.99, 42.04], [2.17, 12.0, 42.01], [2.77, 13.54, 41.12], [4.67, 13.53, 41.08], [2.1, 13.53, 39.36], [0.21, 13.54, 39.32], [4.74, 12.0, 38.43], [2.77, 11.99, 38.4], [0.2, 11.99, 36.59], [2.16, 11.97, 36.55], [2.78, 13.51, 35.7], [4.67, 13.53, 35.64], [2.08, 13.5, 33.93], [0.19, 13.48, 33.83], [4.73, 11.95, 33.01], [2.84, 12.05, 32.85]], "largest_force_eV_per_A": 0.055}, "run_times": ["structure search with the learned potential PET-MAD and D3 (223 atoms): 320 s on 16 vCPUs (Intel Xeon).", "r²SCAN+rVV10 potentials and edges of a bulk crystal in our DFT code, 2 runs (7 to 8 atoms): 5 to 6 s each on 16 vCPUs (AMD EPYC).", "HSE06 band edges of a bulk crystal in our DFT code, 2 runs (7 to 8 atoms): 7 to 10 s each on 16 vCPUs (AMD EPYC).", "r²SCAN+rVV10 relaxation of a slab in our DFT code, 3 runs (63 to 223 atoms): 88 to 1,717 s each on 16 vCPUs (AMD EPYC, Intel Xeon).", "r²SCAN+rVV10 single point of a slab in our DFT code, 3 runs (63 to 223 atoms): 43 to 318 s each on 16 vCPUs (AMD EPYC)."]}